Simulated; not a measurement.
{"material": "C2/c Y₂SiO₅(20-1) on I4/mmm XeF₂(110)", "family": "junctions of semiconductors and insulators", "design": {"substrate": "XeF2", "film": "Y2SiO5", "fit": 1}, "method": "Our DFT code. r²SCAN+rVV10 with PAW at 480 eV and a dipole correction, on two stoichiometric slabs that meet at one interface, in vacuum. A metal's slab is about 12 Å thick, and another's about 18 to 22 Å, or less in the densest crystals. The learned potential PET-MAD, with D3, thins the strained film, relaxes each slab's far face, and searches the placings of a few stored endings. It moves a magnetic metal, and some other magnets, only as a whole, and those thin as a usual metal does. For up to three pairs of endings, DFT then relaxes up to 6 Å on each side of the interface, with the rest of the film rigid, and the same atoms of each slab alone. The values are those of the pair with the highest work of separation less the cost of its two cuts, which is the potential's less what the bare slabs gain in DFT. Band edges are the unstrained bulk crystals' in HSE06, plus spin–orbit shifts from r²SCAN in VASP where an element is as heavy as Cu (in a magnet, only with Se, Br, Te or I). They are lined up by the atoms' potentials in each slab's middle, and followed to the interface along any field there. Where a metal's carriers enter r²SCAN's own bands, they are read just behind the relaxed atoms. The crystals were relaxed once beforehand in VASP's r²SCAN+rVV10, and PET-MAD ranked their faces.", "check_against_measurements": {"summary": "The valence offsets were compared with published measurements on 103 pairs, whatever face was measured, and the conduction offsets on 40, many of them derived from measured gaps. They were 0.91 and 0.93 eV off (root mean square). Half of the valence offsets were within 0.38 eV, but 19 missed by over 1 eV, and the worst by 3.9 eV. Sorted afterwards, those with a face that is said to be made neutral by a partly filled plane, or with a warning of a field, did no better than predicting no change, and those with a gap of over 6 eV were about 1.2 eV off. The work and the dipole are unchecked. About a fifth of the library was added after this comparison: most of its magnets, ordered alloys and semimetals, every crystal of over 24 atoms, and those with Pr, Nd or a noble gas.", "properties": {"valence offset": {"bar": "missed, with a mean error in a change of 0.92 eV, against a bar of 0.35 and 1.76 for predicting no change", "least_change_taken_as_resolved": "0.95 eV"}, "conduction offset": {"bar": "missed, with a mean error in a change of 0.70 eV, against a bar of 0.35 and 1.42 for predicting no change", "least_change_taken_as_resolved": "0.95 eV"}}}, "known_limit": "Our DFT code often warns that a k-mesh, which is shifted off Γ, lacks the crystal's symmetry. For 107 bulk crystals with that warning, the HSE06 gaps were within 0.1 eV of VASP's. Its effect on the slabs is untested.", "no_result": "In the learned potential PET-MAD the two crystals' atoms mix at once, so the search found no abrupt interface.", "run_times": ["r²SCAN+rVV10 potentials and edges of a bulk crystal in our DFT code, 2 runs (3 to 32 atoms): 5 to 22 s each on 16 vCPUs (AMD EPYC, Intel Xeon).", "HSE06 band edges of a bulk crystal in our DFT code (3 atoms): 7 s on 16 vCPUs (AMD EPYC).", "HSE06 band edges of a bulk crystal in our DFT code (32 atoms): 7 s on 60 vCPUs (AMD EPYC)."]}